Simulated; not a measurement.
{"reaction": "NiCl2 + SiCl2 → Ni(SiCl3)Cl", "what": "Insertion in the gas: SiCl2 inserts into the Ni–Cl bond.", "about": "One reaction of two uncharged molecules in the gas. The first is a precursor for atomic layer or chemical vapour deposition, a fragment of one or the product of its earlier exchanges, and the other a co-reactant, etchant, by-product or radical that it may meet. Such reactions run where doses overlap, and are only analogues of those on a surface. The reaction was listed by rule, so the same pair may react faster in another way, and its molecules may never have been made. Each is taken as a monomer, though some, such as BH3 and many of Al's, dimerise. Formulas show which atoms are joined, and no multiple bonds.", "method": {"program": "PySCF 2.15.1, in Gaussian basis sets with density fitting. Elements beyond Kr have scalar-relativistic core potentials, and lighter ones no relativity.", "search": "The learned potential OrbMol-v2 searched each molecule's shapes, conformers and spins. It sought the path from random guesses with the bonds half made, and by drawing the free molecules together, and followed each saddle down on both sides. Isomers of one complex are taken to interconvert freely.", "structures": "The lowest few forms of each molecule and the lowest path's saddles were relaxed in ωB97X-D3(BJ), in def2-TZVP with def2-SVP on C and H. So were that path's intermediates, and the reactants' complex and the deepest one where the potential binds them by over 34 kJ/mol, in one whole spin. That functional also gave the harmonic vibrations (by finite differences), the dipoles, the Mayer bond orders and the Hirshfeld charges, whose free atoms are spherical, spin-restricted Hartree–Fock ones.", "energies": "Single points on those structures in def2-TZVPD, with no counterpoise correction. ωB97M-V is the main method, and each molecule has the spin that is lowest in it. Open shells are unrestricted, and so is a singlet saddle, pair's complex or molecule with a partly filled d shell, where ωB97X-D3(BJ) finds that lower. Those states were tested for stability only in that functional, from which the others start. The d⁰ molecules of Cr, Ru and Os were tested too, unless a doubt says otherwise, but are taken as open shells only where all four functionals prefer that by 8 kJ/mol or more, since exact exchange favours it. Other singlet molecules are restricted and untested. r²SCAN has no exact exchange, and usually puts barriers too low. Spin–orbit coupling is left out, but for the levels of free O, OH and halogen atoms, which are from separate first-order PBE0 runs in our DFT code.", "CCSD(T)": "On restricted Hartree–Fock orbitals with a frozen core, in def2-TZVPP, plus MP2's change on going to def2-QZVPP. It isn't extrapolated to a complete basis. Transition metals' outer s and p shells, and the d shells of Ga to Br and In to I, are correlated in these valence bases with no counterpoise correction, which overbinds their saddles and complexes (by up to 26 kJ/mol, or 39%, in a few tests in MP2).", "thermal_terms": "Ideal gases at 1 bar, of rigid rotors with unscaled harmonic vibrations, each in one conformer. The entropy of modes under about 100 cm⁻¹ is damped by Grimme's formula. All the methods share these terms.", "rates": "Transition-state theory from the free reactants over each saddle, with Eckart's tunnelling. That is in series with their meeting, as hard spheres 5 Å across, and with the products' parting, by detailed balance with such a meeting (or for a single product, with its falling apart at kT/h). They're forward rates, in the limit of high pressure, with any complex in a steady state. An error of 10 kJ/mol changes one eightfold at 300 °C. The shared entropies' error can be tenfold too, and isn't in the spread."}, "known_errors": ["Against measurements on small molecules, ωB97M-V missed three of our five marks. Its reaction enthalpies are off by 7 kJ/mol on average (8%) in 27 cases with no transition metal, which passed, and by 20 (24%) in 14 with one, which missed. Its 16 rates of abstraction are off threefold on average, which passed. Its 12 other rates are off twentyfold, and their changes between like cases by 106%, which missed. The worst are its only two of transition metals: Ti(NMe2)4 with NH3 is ten million times too slow, for no known reason, and Fe(CO)4 with H2, which changes spin, 20,000 times too fast. Its 20 activation energies are off by 7 kJ/mol (42%), which missed. In that order CCSD(T), which lacks that Ti case, is off by 6%, 16%, elevenfold, eightfold and 21%. Four more cases have no calculated rate. Nearly all the rates are of silanes and germanes, and none is of Mo, W, Ru, Rh or Ir, nor of an exchange between centres, a silylation, an addition to an oxo or a transfer of O.", "In 47 random cases with a rate, most of them small, a separate search from other random starts gave one over ten times higher in 1 (2%), by 300,000 times, and over ten times lower in 2.", "DFT refines only the potential's lowest saddle for a stage, unless that fails. "], "molecules": {"NiCl2": {"spin": "triplet", "reacting_bonds": ["Ni–Cl 2.07 Å, order 1.15"], "charges_e": ["Ni +0.41"], "dipole_D": 0.01, "symmetry_number": 2}, "SiCl2": {"spin": "singlet", "dipole_D": 0.89, "symmetry_number": 2}, "Ni(SiCl3)Cl": {"spin": "singlet", "other_spins_over_it_kJ_mol": {"triplet": {"ωB97M-V": 20.5, "PW6B95-D3(BJ)": 19.5, "PBE0-D3(BJ)": 12.8, "r²SCAN-D4": 41.4}}, "reacting_bonds": ["Ni–Si 2.06 Å, order 1.08", "Si–Cl 2.01 Å, order 1.27"], "charges_e": ["Ni +0.05", "Si +0.32"], "dipole_D": 3.25, "symmetry_number": 1}}, "the_parted_bond_in_the_product": "Ni–Cl 3.61 Å, order 0.03", "reaction_enthalpy_at_298_K_kJ_mol": {"ωB97M-V": -124.9, "PW6B95-D3(BJ)": -134.0, "PBE0-D3(BJ)": -138.2, "r²SCAN-D4": -168.0, "CCSD(T)": -172.0, "range": "47.1 kJ/mol, 32% of their mean size", "signs": "agree"}, "of_which_zero_point_kJ_mol": 7.2, "reaction_entropy_at_298_K_J_mol_K": -166.2, "ωB97M-V_reaction_free_energy_at_1_bar_kJ_mol": {"100 °C": -62.7, "200 °C": -45.8, "300 °C": -29.1, "400 °C": -12.5}, "paths": [{"whole_spin": "singlet", "tries": 64, "path": "The lowest found. A lower one may exist.", "stages": [{"saddle_between": "the reactants' complex and the product, by descents in DFT", "imaginary_mode_cm-1": "357i", "enthalpy_over_the_free_reactants_at_298_K_kJ_mol": {"ωB97M-V": -7.1, "PW6B95-D3(BJ)": -30.1, "PBE0-D3(BJ)": -29.4, "r²SCAN-D4": -40.3, "range": "33.2 kJ/mol, 124% of their mean size", "signs": "agree"}, "of_which_zero_point_kJ_mol": 2.1, "entropy_at_298_K_J_mol_K": -159.4, "parting": ["Ni–Cl 2.25 Å, order 0.61"], "forming": ["Ni–Si 2.59 Å, order 0.34", "Si–Cl 2.31 Å, order 0.66"], "other_bonds_between_the_two": ["Ni–Cl 2.32 Å, order 0.53"], "charge_on_the_first_reactants_atoms_e": -0.04, "spin_on_them": 0.09, "structure_Å": "Ni 0.00 0.00 0.00; Cl -0.69 1.97 0.14; Cl 0.12 -2.14 -0.70; Cl 1.92 -0.43 1.23; Si 0.38 -2.01 1.59; Cl 1.55 -3.66 1.94"}]}, {"whole_spin": "triplet", "tries": 64, "path": "The lowest found. A lower one may exist.", "stages": [{"no_barrier": "On the potential the free reactants can fall together into the product with no barrier. ωB97X-D3(BJ) single points at 23 places on that approach, from -8 to -149 kJ/mol over those molecules in their lowest spins, show none over 4 kJ/mol, though one between two of them wouldn't show, and that functional and basis tend to bind more than ωB97M-V does."}], "lowest_complexes_found": [{"what": "the reactants' complex", "enthalpy_over_the_free_reactants_at_298_K_kJ_mol": {"ωB97M-V": -121.2, "PW6B95-D3(BJ)": -128.7, "PBE0-D3(BJ)": -125.6, "r²SCAN-D4": -122.6, "range": "7.5 kJ/mol, 6% of their mean size", "signs": "agree"}, "entropy_at_298_K_J_mol_K": -150.3, "parting": ["Ni–Cl 2.37 Å, order 0.47"], "forming": ["Ni–Si 2.84 Å, order 0.08", "Si–Cl 2.25 Å, order 0.80"], "other_bonds_between_the_two": ["Ni–Cl 2.37 Å, order 0.47", "Ni–Cl 2.37 Å, order 0.47"], "charge_on_the_first_reactants_atoms_e": -0.06, "spin_on_them": 1.88}]}], "rates": {"whole_spin": "triplet", "no_saddle": "The methods enter only by the reaction's free energy, so their agreement says nothing of the rate's error.", "°C": [100, 200, 300, 400], "log10_rate_constant_cm3_per_molecule_and_s": {"hard spheres": [-9.5, -9.5, -9.4, -9.4]}, "ωB97M-V_log10_chance_per_collision": [0.0, 0.0, 0.0, 0.0], "ωB97M-V_limited_at_300_°C_by": "the reactants' meeting, so this is only a ceiling, and the need to line up can make the real rate far lower"}, "doubts": ["A single product has to lose its energy in collisions, so at a reactor's low pressure the rate can be far lower, or the product may fall apart in another way.", "Some of these results are doubtful; see the notes after them."], "notes_on_the_results": {"doubts": ["CCSD(T) is unsure for Ni(SiCl3)Cl, whose T1 diagnostic is 0.050.", "The singlet saddle mixes spins (⟨S²⟩ is 0.90 in ωB97M-V, for 0), so one determinant describes it poorly, and nothing was projected out.", "The rate is the triplet path's, which the products in their lowest spins can reach only by a change of spin. That crossing wasn't calculated, and can make it far slower, unless they can first form in that spin at little cost.", "In the product an atom bridges the metal and a Si (Si–Cl 2.16 Å, order 0.86), which its formula doesn't show."]}, "run_times": ["search over shapes, conformers and spins, with the learned potential OrbMol-v2, 3 runs (3 to 6 atoms): 10 to 26 s each on 4 vCPUs (AMD EPYC, Intel Xeon).", "ωB97X-D3(BJ) relaxations and vibrations, and single points in four functionals, in PySCF, 2 runs (3 to 6 atoms): 596 to 3,183 s each on 16 vCPUs (AMD EPYC).", "ωB97X-D3(BJ) relaxations and vibrations, and single points in four functionals, in PySCF (3 atoms): 74 s on 4 vCPUs (AMD EPYC).", "search for a reaction's path, with the learned potential OrbMol-v2, 2 runs (6 atoms): 84 to 191 s each on 16 vCPUs (AMD EPYC).", "ωB97X-D3(BJ) saddle search and vibrations, and single points in four functionals, in PySCF (6 atoms): 2,730 s on 8 vCPUs (AMD EPYC).", "ωB97X-D3(BJ) single points along a path, in PySCF (6 atoms): 3,520 s on 8 vCPUs (AMD EPYC).", "ωB97X-D3(BJ) relaxation of a complex, its vibrations, and single points in four functionals, in PySCF (6 atoms): 1,131 s on 8 vCPUs (Intel Xeon).", "CCSD(T) in a triple-zeta basis, and MP2 in that and a quadruple-zeta one, in PySCF (3 atoms): 410 s on 8 vCPUs (AMD EPYC).", "CCSD(T) in a triple-zeta basis, and MP2 in that and a quadruple-zeta one, in PySCF (3 atoms): 32 s on 4 vCPUs (AMD EPYC).", "CCSD(T) in a triple-zeta basis, and MP2 in that and a quadruple-zeta one, in PySCF (6 atoms): 907 s on 16 vCPUs (AMD EPYC)."]}